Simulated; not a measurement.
{"property": "nucleation of a metal on a surface: a small cluster", "metal": "Au", "atoms": 2, "substrate": "4H-SiC(0001), with one H on each top Si atom", "series": ["Au clusters on 4H-SiC(0001), with one H on each top Si atom, by the number of atoms", "Clusters of 2 atoms on 4H-SiC(0001), with one H on each top Si atom, by the metal", "Clusters of 2 Au atoms, by the substrate"], "slab": "The slab was cut from the bulk crystal, with 4 bilayers and an H-capped back. The lowest bilayer and its H are held. Its cell has 120 atoms. It ends on a hexagonally stacked bilayer, which is one of this polytype's two sorts of terrace.", "method": "Plane-wave PAW DFT, with a dipole correction, a 2×2 k-mesh and 0.03 eV of Gaussian smearing, from which the energies are extrapolated to none. r²SCAN+rVV10 (cutoff 510 eV) chose the structures. PBEsol (510 eV) and rev-vdW-DF2 (510 eV) relaxed those again wherever they give a value, with no wider search. All are on r²SCAN+rVV10's lattice. HSE06+D3(BJ) (510 eV) gives single points on r²SCAN+rVV10's structures. In the DFT code each final energy had a search for lower electronic states with collinear spins, which doesn't try every magnetic order. There is no spin–orbit, zero-point or thermal term, and no vibrations were calculated. The free atom is in each method's lowest state, which needn't be the real atom's.", "search": "The learned potentials PET-MAD-S v1.6.0 and PET-OMat-S v1.0.0 (with D3) and a third one relaxed 430 random, grown and altered starts, and any that split or came within 4.3 Å of its periodic image was dropped. r²SCAN+rVV10 at 450 eV on a 1×1 k-mesh shifted off Γ began to relax 8 of their low structures, and went on with 2, of which 2 had the full settings. A potential also chose some of the relaxations' steps, but every structure here ends on DFT's own forces (at most 0.06 eV/Å, or 0.08 in the other relaxed methods).", "definitions": "On the learned potentials most of this metal's clusters break bonds of this surface, so flat and heaped ones aren't compared. The energies are of the lowest structure that was met by relaxing clusters onto the surface, and include any reaction, so the binding against free atoms is only a lower bound. A positive binding is a gain.", "known_errors": "This method missed our own marks against measurements. In r²SCAN+rVV10, dimers' binding on metals had a median error of 47% (0.09 eV; always guessing the measured median gives 34%), too strong in 6 of 14, with the right sign in 10 of 11 changes over 0.1 eV. Lone atoms' binding, nearly all on metals, had a median error of 26% (0.53 eV; always guessing the measured median gives 15%), too strong in 21 of 26, with the right sign in 48 of 62 changes over 0.1 eV. Whether the flat cluster of six is the lower gave the observed wetting in 50 of 59 pairs, and wrongly said 'wets' in 9 and 'does not wet' in 0, while guessing that metals alone are wetted gets 50. No nitride, silica or passivated face was among these. A search of twice the effort from another seed, on 5 random pairs of this sort, ended over 0.1 eV lower for 3 of 10 structures and as much higher for 1 (by at most 0.6 eV, or 4% of that one's binding against free atoms).", "doubts": ["Some of these results are doubtful; see the notes after them."], "energies_eV": {"binding per atom, against lone adatoms": {"r²SCAN+rVV10": 1.04, "PBEsol": 1.05, "rev-vdW-DF2": 1.05, "HSE06+D3(BJ)": 1.1}, "energy per atom over the bulk metal": {"r²SCAN+rVV10": 1.5, "PBEsol": 1.38, "rev-vdW-DF2": 1.29}, "binding per atom, against free atoms": {"r²SCAN+rVV10": 2.32, "PBEsol": 2.36, "rev-vdW-DF2": 2.08, "HSE06+D3(BJ)": 2.1}}, "agreement_on_the_sign": {"binding per atom, against lone adatoms": "all 4 methods agree"}, "structures_in_r²SCAN+rVV10": {"surface_cell_ang": [[10.65, 0.0], [-5.33, 9.22]], "lowest": {"shape": "a line", "distances_between_neighbours_ang": [2.75], "each_atom's_nearest_in_the_slab_ang": ["Si 2.26", "H 1.57, H 1.78"], "heights_over_the_clean_slab's_highest_atom_but_H_ang": [2.29, 3.0], "slab_bonds_parted": {"H–Si": 1}, "largest_move_of_a_slab_atom_but_H_ang": 0.06, "bader_charge_e": -0.64, "atoms'_Hirshfeld_moments_muB": [0.0, 0.0], "moment_of_the_cell_muB": 0.0, "highest_filled_and_lowest_empty_level_on_the_mesh_from_the_vacuum_eV": [-6.06, -3.68], "binding_within_the_cluster_lifted_off_and_frozen_eV": 2.15, "binding_of_that_frozen_cluster_to_the_slab_eV": 2.48, "distance_to_its_periodic_image_ang": 8.2, "atoms_from_its_middle_ang": ["Au 0.30 -1.29 -0.35", "Au -0.30 1.29 0.35"], "nearest_slab_atoms_ang": ["H -0.87 1.07 1.80", "H 0.51 1.75 -1.16", "Si 0.36 -1.51 -2.61", "H -2.34 0.05 -1.15", "H -2.29 3.10 -1.15", "Si 0.35 1.58 -2.70", "H 3.03 0.04 -1.15", "H -2.31 -3.05 -1.14", "C -0.53 0.04 -3.25", "H 3.04 -3.03 -1.14", "H 0.34 -4.59 -1.14"]}}, "states_in_HSE06+D3(BJ)": {"lowest": {"moment_of_the_cell_muB": 0.0, "highest_filled_and_lowest_empty_level_on_the_mesh_from_the_vacuum_eV": [-6.34, -3.46]}, "clean slab": {"band_edges_from_the_vacuum_on_a_3x3_mesh_through_Gamma_eV": [-6.5, -3.08]}}, "lone_adatom": {"binding_against_the_free_atom_eV": {"r²SCAN+rVV10": 1.27, "PBEsol": 1.3, "rev-vdW-DF2": 1.03, "HSE06+D3(BJ)": 1.0}, "in_r²SCAN+rVV10": {"each_atom's_nearest_in_the_slab_ang": ["H 1.62, Si 2.36"], "heights_over_the_clean_slab's_highest_atom_but_H_ang": [2.36], "slab_bonds_parted": {"H–Si": 1}, "largest_move_of_a_slab_atom_but_H_ang": 0.01, "bader_charge_e": -0.42, "atoms'_Hirshfeld_moments_muB": [-0.4], "moment_of_the_cell_muB": -1.0, "highest_filled_and_lowest_empty_level_on_the_mesh_from_the_vacuum_eV": [-5.76, -4.53]}}, "free_atom's_unpaired_electrons": {"r²SCAN+rVV10": 1.0, "PBEsol": 1.0, "rev-vdW-DF2": 1.0, "HSE06+D3(BJ)": 1.0}, "bulk_metal_cohesive_energy_eV": {"r²SCAN+rVV10": 3.82, "PBEsol": 3.73, "rev-vdW-DF2": 3.37}, "clean_slab_in_r²SCAN+rVV10": {"band_edges_from_the_vacuum_on_a_3x3_mesh_through_Gamma_eV": [-6.13, -3.29]}, "notes_on_the_results": {"doubts": ["On the learned potentials, bonds of the slab parted under 75% of the clusters of four that were let down on it. Such structures are many, so a lower one may well have been missed, for the lone adatom too."]}, "run_times": ["relaxations with a learned potential, and not DFT, 3 runs (121 to 122 atoms): 3 to 12 s each on one shared H100.", "search for a cluster's structures on the learned potential PET-MAD-S v1.6.0, 2 runs (121 to 122 atoms): 447 to 825 s each on 8 vCPUs (AMD EPYC).", "search for a cluster's structures on the learned potential PET-OMat-S v1.0.0, 2 runs (121 to 122 atoms): 250 to 603 s each on 8 vCPUs (AMD EPYC, Intel Xeon).", "r²SCAN+rVV10 points of a first look at a cluster, in the DFT code, 9 runs (121 to 122 atoms): 70 to 164 s each on 8 vCPUs (AMD EPYC, AMD EPYC 9755, Intel Xeon).", "r²SCAN+rVV10 points of a first look at a cluster (first steps chosen on PET-MAD-S v1.6.0, corrected to them), in the DFT code, 3 runs (121 to 122 atoms): 102 to 240 s each on 8 vCPUs (AMD EPYC 9755, Intel Xeon).", "r²SCAN+rVV10 points of a first look at a cluster (first steps chosen on PET-OMat-S v1.0.0, corrected to them), in the DFT code, 4 runs (121 to 122 atoms): 72 to 186 s each on 8 vCPUs (AMD EPYC, Intel Xeon).", "r²SCAN+rVV10 points that relax a cluster (first steps chosen on PET-OMat-S v1.0.0, corrected to them), in the DFT code (122 atoms): 44 s on 8 vCPUs (Intel Xeon).", "r²SCAN+rVV10 points that relax a cluster (first steps chosen on PET-MAD-S v1.6.0, corrected to them), in the DFT code, 3 runs (121 to 122 atoms): 31 to 785 s each on 8 vCPUs (AMD EPYC, AMD EPYC 9755, Intel Xeon).", "r²SCAN+rVV10 points that relax a cluster, with the search for lower states (first steps chosen on PET-OMat-S v1.0.0, corrected to them), in the DFT code (122 atoms): 264 s on 16 vCPUs (Intel Xeon).", "r²SCAN+rVV10 points that relax a cluster, with the search for lower states (first steps chosen on PET-MAD-S v1.6.0, corrected to them), in the DFT code, 2 runs (121 to 122 atoms): 183 to 372 s each on 16 vCPUs (Intel Xeon, Intel Xeon 6975P-C).", "PBEsol points that relax a cluster, with the search for lower states (first steps chosen on PET-OMat-S v1.0.0, corrected to them), in the DFT code (122 atoms): 95 s on 16 vCPUs (AMD EPYC 9755).", "rev-vdW-DF2 points that relax a cluster, with the search for lower states (first steps chosen on PET-OMat-S v1.0.0, corrected to them), in the DFT code (122 atoms): 139 s on 16 vCPUs (Intel Xeon).", "HSE06+D3(BJ) single point of a cluster on its slab, with the search for lower states, in the DFT code, 2 runs (121 to 122 atoms): 749 to 767 s each on 32 vCPUs (AMD EPYC 9755, Intel Xeon).", "r²SCAN+rVV10 single points of a cluster lifted off its slab, with the search for lower states, in the DFT code (2 atoms): 70 s on 8 vCPUs (AMD EPYC 9755).", "r²SCAN+rVV10 relaxation of a clean slab (120 atoms): 79 s on 16 vCPUs (AMD EPYC).", "test of whether clusters break a slab's bonds, on the learned potential PET-MAD-S v1.6.0 (124 atoms): 172 s on 4 vCPUs (Intel Xeon).", "test of whether clusters break a slab's bonds, on the learned potential PET-OMat-S v1.0.0 (124 atoms): 239 s on 4 vCPUs (AMD EPYC).", "drawing of a cluster's random starts, 5 runs (121 to 123 atoms): 3 to 4 s each on 4 vCPUs (AMD EPYC).", "PBEsol relaxation of a clean slab, 2 runs (120 atoms): 12 to 90 s each on 16 vCPUs (AMD EPYC).", "PBEsol points that relax a cluster, with the search for lower states (first steps chosen on PET-MAD-S v1.6.0, corrected to them), in the DFT code (121 atoms): 233 s on 16 vCPUs (AMD EPYC 9755).", "rev-vdW-DF2 relaxation of a clean slab, 2 runs (120 atoms): 23 to 136 s each on 16 vCPUs (AMD EPYC).", "rev-vdW-DF2 points that relax a cluster, with the search for lower states (first steps chosen on PET-MAD-S v1.6.0, corrected to them), in the DFT code (121 atoms): 323 s on 16 vCPUs (Intel Xeon).", "r²SCAN+rVV10 single point of a clean slab, with the search for lower states, in the DFT code (120 atoms): 78 s on 16 vCPUs (AMD EPYC).", "r²SCAN+rVV10 states of a free atom in the DFT code (1 atoms): 33 s on 8 vCPUs (AMD EPYC).", "r²SCAN+rVV10 relaxation of a bulk metal in the DFT code (1 atoms): 11 s on 8 vCPUs (AMD EPYC).", "r²SCAN+rVV10 single point of a clean slab, for its band edges, in the DFT code (120 atoms): 10 s on one H200.", "PBEsol single point of a clean slab, with the search for lower states, in the DFT code (120 atoms): 57 s on 16 vCPUs (AMD EPYC).", "PBEsol states of a free atom in the DFT code (1 atoms): 11 s on 8 vCPUs (AMD EPYC).", "PBEsol relaxation of a bulk metal in the DFT code (1 atoms): 8 s on 8 vCPUs (AMD EPYC).", "rev-vdW-DF2 single point of a clean slab, with the search for lower states, in the DFT code (120 atoms): 67 s on 16 vCPUs (AMD EPYC).", "rev-vdW-DF2 states of a free atom in the DFT code (1 atoms): 26 s on 8 vCPUs (AMD EPYC).", "rev-vdW-DF2 relaxation of a bulk metal in the DFT code (1 atoms): 9 s on 8 vCPUs (AMD EPYC).", "HSE06+D3(BJ) single point of a clean slab, with the search for lower states, in the DFT code (120 atoms): 38 s on one H200.", "HSE06+D3(BJ) states of a free atom in the DFT code (1 atoms): 36 s on 8 vCPUs (AMD EPYC).", "HSE06+D3(BJ) single point of a clean slab, for its band edges, in the DFT code (120 atoms): 13 s on one H200."]}